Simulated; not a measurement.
{"formula": "Nb3Ru4Zn", "space_group": "I4/mmm", "property": "plasma frequency and Fermi velocity", "method": {"name": "r²SCAN", "program": "The DFT code and BoltzTraP2 26.3.1", "known_error": "In our tests on 28 metals, its plasma frequencies missed the measured ones by 13% in the median and were mostly too high, most of all in the magnets Fe and FeSn, at 1.7 and 2.6 times the measured."}, "notes": ["BoltzTraP2 interpolated the bands from 1066 irreducible k-points. The sums over the Fermi surface are at 300 K, without spin–orbit coupling. The plasma frequency is Drude's, unscreened. All electrons are taken to have one mean free path λ, which isn't calculated. Correlations that make electrons heavier are left out."], "caution": "The crystal's structure or ground state is in some doubt; see the notes after the results.", "values": {"plasma_frequency_eV": 3.08, "rms_fermi_velocity_1e5_m_per_s": 3.58, "resistivity_times_mean_free_path_1e-16_ohm_m2": 20.5, "lowest_plasma_frequency_eV": 1.97, "highest_plasma_frequency_eV": 3.51, "resistivity_times_mean_free_path_along_best_axis_1e-16_ohm_m2": 15.9, "resistivity_times_mean_free_path_along_worst_axis_1e-16_ohm_m2": 49.3}, "structure": {"cell": {"a": 4.407, "c": 12.457}, "sites": [["Nb", "2a", 0, 0, 0], ["Nb", "4e", 0, 0, 0.2561], ["Ru", "8g", 0, 0.5, 0.1238], ["Zn", "2b", 0, 0, 0.5]], "relaxed_in": "r²SCAN", "starting_structure": "a guess, made by putting other elements into another crystal's structure, and relaxing or resizing it with learned potentials"}, "ground_state": {"method": "r²SCAN", "program": "dft", "energy_above_hull_meV_per_atom": 0, "magnetic_order": "none"}, "notes_on_the_results": {"notes": ["The plasma frequency is 3.51 eV in the ab plane and 1.97 along c, with a root mean square of 3.08. On their own k-mesh, these sums have 0.43 states per eV and atom at the Fermi level.", "The resistivity times λ is 15.9 × 10⁻¹⁶ Ω m² in the ab plane and 49.3 along c, with a harmonic mean of 20.5.", "The remaining notes are on the crystal's structure and ground state.", "Learned potentials relaxed some other structures of this formula and put them higher, and DFT didn't calculate them, so one may still be lower."]}, "run_times": {"this_property": ["r²SCAN single point with band energies, 2 runs (8 atoms, 400 k-points): 18 s (bands at 161 k-points) and 20 s (bands at 87 k-points) on 4 vCPUs (AMD EPYC).", "r²SCAN single point with band energies, 5 runs (8 atoms, 400 k-points): from 11 s (bands at 380 k-points) to 16 s (bands at 1,066 k-points) on 16 vCPUs (AMD EPYC), summing to 65 s.", "BoltzTraP2, band interpolation and Boltzmann transport, 4 runs (8 atoms, 7 bands): from 6 s (87 irreducible k-points) to 14 s (1,066 irreducible k-points) on 4 vCPUs (AMD EPYC), summing to 33 s.", "Together these used 22 vCPU-minutes."]}}